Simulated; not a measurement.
{"material": "PdBi", "structure_type": "space group P6_3/mmc", "space_group": "P6_3/mmc (194)", "method": "Plane-wave PAW DFT, on a perfect, fully ordered crystal. r²SCAN, PBEsol and RPBE each relaxed it at 0 K within its space group, and searched its primitive cell for a lower electronic or magnetic state. Each keeps its own lattice. The main method is r²SCAN, whose lattice and moments any further method takes, with no such search. Spin–orbit coupling is left out unless it's named. The values are thermal means at 295 K over the interpolated bands' Fermi surface, of both spins. ρλ is the resistivity times the mean free path if every state has the same path, and at equal specularity and reflection a lower one usually means that walls and grain boundaries cost less. Its mean is that of the mean conductivity. The ballistic conductance is per area of the named plane. Sheets are counted in the double-zone scheme where the space group sticks bands together. A separate HSE06 run did search for a lower state, and the doubts give its result. These values have no lab check of their own.", "conventional_cell_by_method": {"r²SCAN": {"a_A": 4.2661, "c_A": 5.7438}, "PBEsol": {"a_A": 4.2599, "c_A": 5.6262}, "RPBE": {"a_A": 4.3555, "c_A": 5.8257}}, "primitive_cell_in_r²SCAN": {"vectors_A": [[4.2661, 0.0, 0.0], [-2.1331, 3.6946, 0.0], [0.0, 0.0, 5.7438]], "fractional_sites": [["Pd", 0.0, 0.0, 0.0], ["Pd", 0.0, 0.0, 0.5], ["Bi", 0.3333, 0.6667, 0.25], ["Bi", 0.6667, 0.3333, 0.75]]}, "by_method": {"r²SCAN": {"rho_lambda_1e-16_ohm_m2": {"along a": 9.87, "along c": 11.9, "mean": 10.5}, "ballistic_conductance_1e15_S_m2": {"(0001)": 0.699, "(10-10)": 0.737, "(11-20)": 0.763, "(10-11)": 0.718, "mean over all planes": 0.716}, "area_of_both_spins_per_A2": 29.2, "mean_speed_1e5_m_s": 10.6, "states_per_eV_and_atom": 0.412}, "PBEsol": {"rho_lambda_1e-16_ohm_m2": {"along a": 9.27, "along c": 11.1, "mean": 9.81}, "ballistic_conductance_1e15_S_m2": {"(0001)": 0.746, "(10-10)": 0.787, "(11-20)": 0.809, "(10-11)": 0.764, "mean over all planes": 0.764}, "area_of_both_spins_per_A2": 31.2, "mean_speed_1e5_m_s": 9.88, "states_per_eV_and_atom": 0.493}, "RPBE": {"rho_lambda_1e-16_ohm_m2": {"along a": 10.0, "along c": 12.1, "mean": 10.6}, "ballistic_conductance_1e15_S_m2": {"(0001)": 0.688, "(10-10)": 0.728, "(11-20)": 0.752, "(10-11)": 0.706, "mean over all planes": 0.706}, "area_of_both_spins_per_A2": 28.8, "mean_speed_1e5_m_s": 9.62, "states_per_eV_and_atom": 0.501}, "r²SCAN with spin–orbit coupling": {"rho_lambda_1e-16_ohm_m2": {"along a": 11.7, "along c": 14.4, "mean": 12.5}, "ballistic_conductance_1e15_S_m2": {"(0001)": 0.578, "(10-10)": 0.62, "(11-20)": 0.643, "(10-11)": 0.604, "mean over all planes": 0.602}, "area_of_both_spins_per_A2": 24.5, "mean_speed_1e5_m_s": 9.04, "states_per_eV_and_atom": 0.436}, "LAK": {"rho_lambda_1e-16_ohm_m2": {"along a": 9.92, "along c": 11.8, "mean": 10.5}, "ballistic_conductance_1e15_S_m2": {"(0001)": 0.704, "(10-10)": 0.734, "(11-20)": 0.761, "(10-11)": 0.717, "mean over all planes": 0.716}, "area_of_both_spins_per_A2": 29.2, "mean_speed_1e5_m_s": 10.8, "states_per_eV_and_atom": 0.397}, "TASK": {"rho_lambda_1e-16_ohm_m2": {"along a": 9.84, "along c": 12.0, "mean": 10.5}, "ballistic_conductance_1e15_S_m2": {"(0001)": 0.693, "(10-10)": 0.739, "(11-20)": 0.765, "(10-11)": 0.717, "mean over all planes": 0.716}, "area_of_both_spins_per_A2": 29.2, "mean_speed_1e5_m_s": 11.4, "states_per_eV_and_atom": 0.377}, "HSE06": {"rho_lambda_1e-16_ohm_m2": {"along a": 9.73, "along c": 12.0, "mean": 10.4}, "ballistic_conductance_1e15_S_m2": {"(0001)": 0.695, "(10-10)": 0.743, "(11-20)": 0.772, "(10-11)": 0.724, "mean over all planes": 0.721}, "area_of_both_spins_per_A2": 29.4, "mean_speed_1e5_m_s": 12.1, "states_per_eV_and_atom": 0.353}}, "mean_rho_lambda": {"range_across_methods_as_percent_of_their_mean": 25.0, "over_copper's_in_the_same_functional": {"r²SCAN": 1.59, "PBEsol": 1.5, "RPBE": 1.53, "r²SCAN with spin–orbit coupling": 1.89, "LAK": 1.59, "TASK": 1.59, "HSE06": 1.58}}, "sheets_in_r²SCAN_at_0_K_with_at_least_1_percent_of_the_area": [{"copies": 1, "form": "open", "percent_of_the_area": 63.0, "mean_speed_1e5_m_s": 11.2}, {"copies": 3, "form": "closed, around electrons", "percent_of_the_area": 28.0, "mean_speed_1e5_m_s": 9.67}, {"copies": 1, "form": "closed, around holes", "percent_of_the_area": 8.9, "mean_speed_1e5_m_s": 9.59}], "percent_of_the_projected_states_within_0.1_eV_of_the_Fermi_level_in_r²SCAN": {"Pd s": 3, "Pd p": 2, "Pd d": 34, "Bi s": 6, "Bi p": 55}, "notes_on_the_results": {"doubts": ["In HSE06 the program warned of a possible lower state, with a gap or unpaired spins, though true metals can get that warning too. A search of the primitive cell found none."]}, "run_times": ["r²SCAN relaxation of the crystal, with a search for lower electronic states, in the DFT code (4 atoms): 26 s on 32 vCPUs (AMD EPYC).", "PBEsol relaxation of the crystal, with a search for lower electronic states, in the DFT code (4 atoms): 49 s on 32 vCPUs (Intel Xeon).", "RPBE relaxation of the crystal, with a search for lower electronic states, in the DFT code (4 atoms): 94 s on 32 vCPUs (Intel Xeon).", "r²SCAN Fermi surface, in the DFT code (4 atoms): 21 s on 16 vCPUs (Intel Xeon 6975P-C).", "PBEsol Fermi surface, in the DFT code (4 atoms): 11 s on 16 vCPUs (Intel Xeon 6975P-C).", "RPBE Fermi surface, in the DFT code (4 atoms): 11 s on 16 vCPUs (AMD EPYC 9755).", "r²SCAN with spin–orbit coupling Fermi surface, in the DFT code (4 atoms): 36 s on 16 vCPUs (Intel Xeon Platinum 8488C).", "LAK Fermi surface, in the DFT code (4 atoms): 16 s on 16 vCPUs (Intel Xeon 6975P-C).", "TASK Fermi surface, in the DFT code (4 atoms): 15 s on 16 vCPUs (AMD EPYC 9755).", "HSE06 Fermi surface, in the DFT code (4 atoms): 32 s on 16 vCPUs (AMD EPYC 9755).", "HSE06 Fermi surface after a search for lower electronic states, in the DFT code (4 atoms): 196 s on 16 vCPUs (AMD EPYC 9755)."]}